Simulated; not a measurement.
{"formula": "Cs2Zr7CCl18", "space_group": "R-3", "property": "magnetic ground state among collinear orders", "method": {"name": "r²SCAN+rVV10", "program": "dft", "known_error": "On insulators without a U in our tests, it told rightly whether a magnet has a net moment or is an antiferromagnet in 124 of 135, missed measured ordered moments by 0.4 μB on average, and gave an order to 9 of 22 that really have none. Its competing phases and elements may have used any of our builds. Put on one zero, their energies agreed within 0.13 meV per atom in nine of ten, but about one magnetic run in fifty ended in another state."}, "notes": ["The moments are spins alone, and a site's is that within a sphere whose radius is about 0.4 of its atom's shortest bond.", "A label such as Zr1 counts that element's sites, in the structure's order.", "Without a U, the gap in r²SCAN+rVV10 of a compound with moments on an open d shell can be several times too narrow."], "caution": "Some of these results are doubtful; see the notes after them.", "values": {"magnetic_order": "antiferromagnetic", "kind_of_order_is_decided_in_this_method": false, "net_moment_μB_per_formula_unit": 0.0, "site_moments_μB": {"Zr1": [0.55, -0.55], "Zr2": [0.06, -0.06]}, "list_of_orders": [{"order": "parallel spins on Zr1 (0.4 μB on Zr)", "energy_meV_per_magnetic_atom": -172}, {"order": "parallel spins", "energy_meV_per_magnetic_atom": -170}, {"order": "spins opposed in 2/3 of the Zr1–Zr1 pairs at 9.54 Å and 1/3 at 10.32 Å", "energy_meV_per_magnetic_atom": -168}, {"order": "the ground state's order (spins opposed in 2/3 of the Zr1–Zr1 pairs at 9.54 Å and 2/3 at 10.32 Å)", "energy_meV_per_magnetic_atom": -167}, {"order": "no moments", "energy_meV_per_magnetic_atom": 0}]}, "structure": {"cell": {"a": 9.517, "c": 26.273}, "sites": [["Cs", "6c", 0, 0, 0.2767], ["Zr", "3a", 0, 0, 0], ["Zr", "18f", 0.0491, 0.2134, 0.5493], ["C", "3b", 0, 0, 0.5], ["Cl", "18f", 0.0339, 0.2341, 0.9432], ["Cl", "18f", 0.0424, 0.242, 0.1674], ["Cl", "18f", 0.0541, 0.2394, 0.3884]], "relaxed_in": "r²SCAN+rVV10", "starting_structure": "a guess, made by putting other elements into another crystal's structure, and relaxing or resizing it with learned potentials"}, "ground_state": {"method": "r²SCAN+rVV10", "program": "dft", "energy_above_hull_meV_per_atom": 1}, "notes_on_the_results": {"notes": ["Its opposed spins lie so far apart that its lead over parallel ones probably comes from another filling of the orbitals, and not from their coupling, so the kind of order isn't decided.", "By their coarse meshes of k-points, the list's energies can be several meV off.", "Spins are opposed in 2/3 of the Zr1–Zr1 pairs at 9.52 Å and in 2/3 at 10.34 Å. The spins form alternating (012) layers, 7.0 Å apart. With its spins parallel, the net moment is 1.98 μB per formula unit, which counts the spin outside the spheres too.", "This is the lowest state found from ten collinear starts. The list's distances and energies, per magnetic atom, are from rougher runs with fewer k-points, on the structure relaxed from parallel spins. With the two compared states relaxed and with the full k-points, this state lies 145 meV per magnetic atom below parallel spins. The list leaves out further states, from −91 up. The atoms that count as magnetic here are 1/7 of the Zr.", "In its magnetic order, a distortion strains the crystal by up to 0.3% and shifts atoms by up to 0.03 Å, which is averaged out in the structure that is given."]}}